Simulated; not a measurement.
{"material": "Fd-3m La₂Hf₂O₇(110) on Fm-3m ThO₂(110)", "family": "junctions of semiconductors and insulators", "design": {"substrate": "ThO2", "film": "La2Hf2O7", "fit": 1}, "method": "One abrupt interface between two stoichiometric slabs in vacuum, at 0 K, with the film strained to the substrate. Indices are on the axes of each space group's standard setting. Each crystal was relaxed beforehand in r²SCAN+rVV10 in VASP. The learned potential PET-MAD ranked its faces and endings, and with D3 chose the arrangement, and but for magnetic metals and some other magnets set the film's thinning and inner displacements and each slab's far face, which DFT holds as they are. r²SCAN+rVV10 in our DFT code (PAW, 480 eV, dipole correction) relaxed up to 6 Å on each side of the interface, and the same atoms of each slab alone, for up to three pairs of endings. The values are those of the pair with the highest work of separation less the cost of its two cuts, which is the potential's less what the bare slabs gain in DFT. Band edges are those of the unstrained bulk crystals in HSE06, plus any spin–orbit shift from r²SCAN in VASP, lined up by the atoms' potentials in each slab's middle, and followed to the interface along any field there.", "check_against_measurements": {"summary": "The valence offsets were compared with published measurements on 103 pairs, whatever face was measured, and the conduction offsets on 40, many of them derived from measured gaps. They were 0.91 and 0.93 eV off (root mean square). Half of the valence offsets were within 0.38 eV, but 19 missed by over 1 eV, and the worst by 3.9 eV. Sorted afterwards, those with a face that is said to be made neutral by a partly filled plane, or with a warning of a field, did no better than predicting no change, and those with a gap of over 6 eV were about 1.2 eV off. The work and the dipole are unchecked. About a fifth of the library was added after this comparison: most of its magnets, ordered alloys and semimetals, every crystal of over 24 atoms, and those with Pr, Nd or a noble gas.", "properties": {"valence offset": {"bar": "missed, with a mean error in a change of 0.92 eV, against a bar of 0.35 and 1.76 for predicting no change", "least_change_taken_as_resolved": "0.95 eV"}, "conduction offset": {"bar": "missed, with a mean error in a change of 0.70 eV, against a bar of 0.35 and 1.42 for predicting no change", "least_change_taken_as_resolved": "0.95 eV"}}}, "known_limit": "Our DFT code often warns that a k-mesh, which is shifted off Γ, lacks the crystal's symmetry. For 107 bulk crystals with that warning, the HSE06 gaps were within 0.1 eV of VASP's. Its effect on the slabs is untested.", "warnings": ["Nothing tests how far the two crystals would react in time, or whether this interface could be grown. Other faces, endings or oxygen contents can give very different values."], "caution": "Some of these results are doubtful; see the notes after them.", "substrate": {"formula": "ThO2", "space_group": "Fm-3m", "lattice_lengths_A": [5.59, 5.59, 5.59], "face": "(110)", "cells_in_the_ending": 1, "outer_planes_before_relaxing": "ThO₂, ThO₂ at 2.0 Å", "on_the_relaxed_bare_face": "each element's outermost atom lies at a depth of 0.0 Å for O and 0.1 Å for Th", "hse06_gap_eV": 6.03, "r2scan_rvv10_gap_without_spin_orbit_coupling_eV": 4.88, "spin_orbit_coupling_included": true, "bare_ionisation_energy_eV": 5.78, "bare_electron_affinity_eV": -0.25}, "film": {"formula": "La2Hf2O7", "space_group": "Fd-3m", "lattice_lengths_A": [10.736, 10.736, 10.736], "face": "(110)", "cells_in_the_ending": 1, "outer_planes_before_relaxing": "O₂, LaHf at 0.3 Å, O₂ at 0.7 Å, La₂Hf₂O₆ at 2.2 Å (the cut goes through a plane of O₄, and leaves it partly filled, with O₂)", "on_the_relaxed_bare_face": "each element's outermost atom lies at a depth of 0.0 Å for O, 0.2 Å for La and 0.3 Å for Hf", "note": "The lattice lengths are the unstrained crystal's, and the bare levels the strained film's.", "hse06_gap_eV": 5.9, "r2scan_rvv10_gap_without_spin_orbit_coupling_eV": 4.76, "spin_orbit_coupling_included": true, "bare_ionisation_energy_eV": 6.76, "bare_electron_affinity_eV": 0.86}, "fit": "1 cell of La₂Hf₂O₇(110) on 4 of ThO₂(110), with [1-10] along [1-10], in 88.4 Å² and 230 atoms; the film is strained by +4.1% and +4.1% in the plane and −2.6% along its normal", "values": {"valence_offset_eV": -0.35, "conduction_offset_eV": -0.47, "work_of_separation_J_per_m2": 1.65, "shortest_distance_across_A": 2.08, "interface_dipole_eV": 0.64, "alignment": "staggered (type II), with the lower conduction edge in La₂Hf₂O₇ and the higher valence edge in ThO₂"}, "standard_errors": {}, "definitions": {"valence_offset_eV": "The film's valence edge less the substrate's.", "conduction_offset_eV": "The film's conduction edge less the substrate's.", "work_of_separation_J_per_m2": "The energy to part the interface into two relaxed slabs, with the film still strained.", "shortest_distance_across_A": "The shortest distance between an atom of the substrate and one of the film.", "interface_dipole_eV": "How far joining raises the film's levels against the substrate's, from where a common vacuum level puts them."}, "search": ["the learned potential PET-MAD, with D3's dispersion, relaxed 32 placings, and has a work of separation of 1.46 J/m² for this one", "ThO₂ ends, before relaxing and in one cell of its face, in ThO₂, ThO₂ at 2.0 Å", "La₂Hf₂O₇ ends, before relaxing and in one cell of its face, in O₂, LaHf at 0.3 Å, O₂ at 0.7 Å, La₂Hf₂O₆ at 2.2 Å (the cut goes through a plane of O₄, and leaves it partly filled, with O₂)"], "other_endings": [], "bonding": "shortest distance across 2.08 Å (Hf–O, the film's atom first); contacts within 1.17 times their covalent radii and 0.7 Å of both atoms' shortest: Hf–O 2.3 per nm² at 2.08–2.16 Å, O–Th 4.5 per nm² at 2.37–2.51 Å, La–O 2.3 per nm² at 2.40–2.41 Å", "structure": {"cell_A": [[7.905, 0.0, 0.0], [0.0, 11.179, 0.0], [0.0, 0.0, 51.84]], "symbols": "Th O O Th O O Th O O Th O O Th O O Th O O Th O O Th O O Th O O Th O O Th O O Th O O Th O O Th O O Th O O Th O O Th O O Th O O Th O O Th O O Th O O Th O O Th O O Th O O Th O O Th O O Th O O Th O O Th O O Th O O Th O O Th O O Th O O Th O O Th O O Th O O Th O O Th O O Th O O Th O O O O La Hf O O La La Hf Hf O O O O O O O O O O La La Hf Hf O O O O La La Hf Hf O O O O O O O O O O La La Hf Hf O O O O La La Hf Hf O O O O O O O O O O La La Hf Hf O O O O La La Hf Hf O O O O O O O O O O La La Hf Hf O O O O La La Hf Hf O O O O O O O O La Hf O O", "substrate_atoms": 120, "positions_from_the_learned_potential_A": [[1.98, 2.79, 6.91], [0.0, 4.1, 6.81], [0.0, 1.47, 6.81], [0.0, 11.18, 8.58], [1.98, 1.41, 8.71], [1.98, 4.17, 8.71], [1.98, 2.79, 10.7], [7.9, 4.19, 10.68], [7.9, 1.4, 10.68], [0.0, 0.0, 12.65], [1.98, 1.4, 12.65], [1.98, 4.19, 12.65], [1.98, 2.79, 14.63], [0.0, 4.19, 14.63], [0.0, 1.4, 14.63], [0.0, 0.0, 16.6], [1.98, 1.4, 16.6], [1.98, 4.19, 16.6], [1.98, 2.79, 18.58], [0.0, 4.19, 18.58], [0.0, 1.4, 18.58], [0.0, 11.15, 20.56], [1.98, 1.39, 20.58], [1.98, 4.2, 20.54], [1.98, 2.8, 22.53], [0.03, 4.21, 22.52], [7.86, 1.39, 22.54], [0.01, 0.03, 24.45], [1.98, 1.44, 24.41], [1.96, 4.17, 24.5], [1.98, 8.38, 6.91], [0.0, 9.69, 6.81], [0.0, 7.06, 6.81], [0.0, 5.59, 8.58], [1.98, 7.0, 8.71], [1.98, 9.76, 8.71], [1.98, 8.38, 10.7], [7.9, 9.78, 10.68], [7.9, 6.98, 10.68], [0.0, 5.59, 12.65], [1.98, 6.99, 12.65], [1.98, 9.78, 12.65], [1.98, 8.38, 14.63], [0.0, 9.78, 14.63], [0.0, 6.99, 14.63], [0.0, 5.59, 16.6], [1.98, 6.99, 16.6], [1.98, 9.78, 16.6], [1.98, 8.38, 18.58], [0.0, 9.78, 18.58], [0.0, 6.99, 18.58], [0.01, 5.62, 20.55], [1.97, 7.0, 20.55], [1.97, 9.78, 20.54], [1.97, 8.39, 22.66], [0.01, 9.77, 22.51], [7.89, 6.98, 22.52], [7.89, 5.56, 24.4], [1.97, 6.84, 24.43], [1.97, 9.93, 24.44], [5.93, 2.79, 6.91], [3.95, 4.1, 6.81], [3.95, 1.47, 6.81], [3.95, 11.18, 8.58], [5.93, 1.41, 8.71], [5.93, 4.17, 8.71], [5.93, 2.79, 10.7], [3.95, 4.19, 10.68], [3.95, 1.4, 10.68], [3.95, 0.0, 12.65], [5.93, 1.4, 12.65], [5.93, 4.19, 12.65], [5.93, 2.79, 14.63], [3.95, 4.19, 14.63], [3.95, 1.4, 14.63], [3.95, 0.0, 16.6], [5.93, 1.4, 16.6], [5.93, 4.19, 16.6], [5.93, 2.79, 18.58], [3.95, 4.19, 18.58], [3.95, 1.4, 18.58], [3.95, 11.14, 20.56], [5.93, 1.39, 20.53], [5.93, 4.2, 20.56], [5.93, 2.79, 22.5], [3.93, 4.21, 22.52], [4.01, 1.39, 22.55], [3.95, 0.03, 24.45], [5.95, 1.62, 24.63], [5.93, 4.18, 24.34], [5.93, 8.38, 6.91], [3.95, 9.69, 6.81], [3.95, 7.06, 6.81], [3.95, 5.59, 8.58], [5.93, 7.0, 8.71], [5.93, 9.76, 8.71], [5.93, 8.38, 10.7], [3.95, 9.78, 10.68], [3.95, 6.98, 10.68], [3.95, 5.59, 12.65], [5.93, 6.99, 12.65], [5.93, 9.78, 12.65], [5.93, 8.38, 14.63], [3.95, 9.78, 14.63], [3.95, 6.99, 14.63], [3.95, 5.59, 16.6], [5.93, 6.99, 16.6], [5.93, 9.78, 16.6], [5.93, 8.38, 18.58], [3.95, 9.78, 18.58], [3.95, 6.99, 18.58], [3.95, 5.62, 20.55], [5.93, 6.99, 20.55], [5.93, 9.78, 20.55], [5.93, 8.39, 22.64], [3.94, 9.77, 22.5], [3.96, 6.98, 22.5], [3.96, 5.57, 24.39], [5.92, 6.87, 24.44], [5.92, 9.99, 24.39], [4.2, 4.17, 45.01], [7.51, 4.41, 45.03], [2.38, 2.8, 44.78], [6.01, 3.15, 44.69], [7.4, 1.61, 44.44], [4.39, 1.57, 44.46], [0.02, 5.73, 43.12], [3.93, 5.84, 42.99], [7.87, 0.44, 42.88], [4.09, 0.38, 42.84], [2.05, 4.21, 43.03], [5.96, 6.96, 42.89], [5.98, 10.76, 42.81], [2.03, 1.02, 43.08], [5.97, 3.85, 42.9], [2.02, 7.32, 43.01], [7.64, 1.68, 41.38], [0.46, 9.94, 41.7], [3.57, 9.93, 41.69], [4.33, 1.66, 41.38], [6.04, 8.61, 41.36], [1.97, 3.12, 41.05], [5.96, 3.11, 41.03], [2.0, 8.48, 41.3], [4.35, 4.37, 40.78], [3.58, 7.15, 40.8], [0.42, 7.2, 40.77], [7.58, 4.36, 40.78], [3.99, 0.19, 39.29], [0.04, 0.19, 39.29], [3.99, 5.78, 39.29], [0.04, 5.79, 39.29], [5.97, 10.01, 39.29], [2.02, 1.55, 39.29], [2.02, 4.91, 39.29], [5.97, 6.66, 39.29], [2.02, 9.48, 39.29], [5.97, 2.09, 39.29], [3.61, 7.19, 37.78], [4.37, 4.38, 37.78], [7.56, 4.38, 37.78], [0.42, 7.19, 37.77], [2.02, 2.99, 37.44], [5.97, 8.58, 37.44], [2.02, 8.58, 37.44], [5.97, 2.99, 37.44], [0.42, 9.97, 37.11], [7.57, 1.6, 37.11], [4.37, 1.6, 37.1], [3.61, 9.97, 37.1], [0.04, 5.78, 35.59], [3.99, 5.78, 35.59], [0.04, 0.19, 35.59], [3.99, 0.2, 35.59], [2.02, 4.42, 35.59], [5.97, 7.14, 35.59], [5.97, 10.5, 35.59], [2.02, 1.07, 35.6], [5.97, 3.89, 35.59], [2.02, 7.68, 35.59], [7.57, 1.6, 34.08], [0.42, 9.97, 34.08], [3.61, 9.97, 34.08], [4.37, 1.6, 34.08], [5.97, 8.58, 33.74], [2.02, 2.99, 33.74], [5.97, 2.99, 33.74], [2.02, 8.58, 33.74], [4.37, 4.38, 33.41], [3.61, 7.19, 33.41], [0.42, 7.19, 33.41], [7.57, 4.38, 33.41], [3.87, 0.06, 31.97], [7.87, 0.24, 32.03], [4.03, 5.83, 31.92], [0.02, 5.82, 31.92], [5.95, 9.97, 31.84], [1.97, 1.48, 32.02], [2.02, 4.93, 31.87], [5.97, 6.57, 32.01], [2.06, 9.44, 31.82], [6.05, 2.11, 31.9], [3.65, 7.26, 30.42], [4.48, 4.47, 30.29], [7.45, 4.47, 30.28], [0.45, 7.24, 30.42], [2.03, 3.02, 30.15], [5.97, 8.73, 29.73], [2.05, 8.56, 29.9], [5.96, 3.01, 30.11], [0.5, 9.94, 29.42], [7.74, 1.69, 29.97], [4.18, 1.68, 30.1], [3.61, 10.02, 29.46], [0.17, 5.91, 28.35], [3.9, 5.89, 28.34], [0.01, 0.45, 28.45], [4.16, 0.57, 28.45], [2.01, 4.35, 28.29], [5.98, 6.98, 28.29], [6.01, 10.8, 28.42], [2.06, 1.2, 28.43], [5.8, 2.42, 28.16], [2.05, 7.37, 28.21], [0.04, 1.1, 26.53], [3.99, 1.13, 26.5], [1.99, 2.74, 26.44], [5.91, 2.99, 26.18], [4.28, 4.2, 26.39], [7.55, 4.17, 26.43]], "relaxed_positions_A": [[1.98, 2.79, 6.91], [0.0, 4.1, 6.81], [0.0, 1.47, 6.81], [0.0, 11.18, 8.58], [1.98, 1.41, 8.71], [1.98, 4.17, 8.71], [1.98, 2.79, 10.7], [7.9, 4.19, 10.68], [7.9, 1.4, 10.68], [0.0, 0.0, 12.65], [1.98, 1.4, 12.65], [1.98, 4.19, 12.65], [1.98, 2.79, 14.63], [0.0, 4.19, 14.63], [0.0, 1.4, 14.63], [0.0, 0.0, 16.6], [1.98, 1.4, 16.6], [1.98, 4.19, 16.6], [1.98, 2.79, 18.58], [0.0, 4.19, 18.58], [0.0, 1.4, 18.58], [0.0, 11.15, 20.55], [1.98, 1.4, 20.57], [1.98, 4.2, 20.54], [1.98, 2.79, 22.52], [0.02, 4.2, 22.52], [7.87, 1.38, 22.55], [0.01, 0.02, 24.45], [1.98, 1.43, 24.43], [1.97, 4.17, 24.5], [1.98, 8.38, 6.91], [0.0, 9.69, 6.81], [0.0, 7.06, 6.81], [0.0, 5.59, 8.58], [1.98, 7.0, 8.71], [1.98, 9.76, 8.71], [1.98, 8.38, 10.7], [7.9, 9.78, 10.68], [7.9, 6.98, 10.68], [0.0, 5.59, 12.65], [1.98, 6.99, 12.65], [1.98, 9.78, 12.65], [1.98, 8.38, 14.63], [0.0, 9.78, 14.63], [0.0, 6.99, 14.63], [0.0, 5.59, 16.6], [1.98, 6.99, 16.6], [1.98, 9.78, 16.6], [1.98, 8.38, 18.58], [0.0, 9.78, 18.58], [0.0, 6.99, 18.58], [0.0, 5.62, 20.53], [1.97, 6.99, 20.56], [1.98, 9.78, 20.55], [1.97, 8.39, 22.64], [0.01, 9.77, 22.53], [7.9, 6.98, 22.53], [7.89, 5.57, 24.39], [1.97, 6.85, 24.46], [1.98, 9.92, 24.48], [5.93, 2.79, 6.91], [3.95, 4.1, 6.81], [3.95, 1.47, 6.81], [3.95, 11.18, 8.58], [5.93, 1.41, 8.71], [5.93, 4.17, 8.71], [5.93, 2.79, 10.7], [3.95, 4.19, 10.68], [3.95, 1.4, 10.68], [3.95, 0.0, 12.65], [5.93, 1.4, 12.65], [5.93, 4.19, 12.65], [5.93, 2.79, 14.63], [3.95, 4.19, 14.63], [3.95, 1.4, 14.63], [3.95, 0.0, 16.6], [5.93, 1.4, 16.6], [5.93, 4.19, 16.6], [5.93, 2.79, 18.58], [3.95, 4.19, 18.58], [3.95, 1.4, 18.58], [3.95, 11.15, 20.55], [5.93, 1.39, 20.54], [5.93, 4.19, 20.55], [5.93, 2.79, 22.49], [3.93, 4.2, 22.52], [4.0, 1.38, 22.55], [3.95, 0.02, 24.45], [5.95, 1.61, 24.63], [5.93, 4.18, 24.37], [5.93, 8.38, 6.91], [3.95, 9.69, 6.81], [3.95, 7.06, 6.81], [3.95, 5.59, 8.58], [5.93, 7.0, 8.71], [5.93, 9.76, 8.71], [5.93, 8.38, 10.7], [3.95, 9.78, 10.68], [3.95, 6.98, 10.68], [3.95, 5.59, 12.65], [5.93, 6.99, 12.65], [5.93, 9.78, 12.65], [5.93, 8.38, 14.63], [3.95, 9.78, 14.63], [3.95, 6.99, 14.63], [3.95, 5.59, 16.6], [5.93, 6.99, 16.6], [5.93, 9.78, 16.6], [5.93, 8.38, 18.58], [3.95, 9.78, 18.58], [3.95, 6.99, 18.58], [3.95, 5.62, 20.53], [5.93, 6.99, 20.55], [5.93, 9.78, 20.56], [5.93, 8.4, 22.63], [3.94, 9.77, 22.53], [3.95, 6.99, 22.52], [3.95, 5.57, 24.38], [5.92, 6.87, 24.46], [5.93, 9.99, 24.42], [4.2, 4.18, 45.04], [7.51, 4.41, 45.06], [2.39, 2.81, 44.81], [6.02, 3.15, 44.72], [7.4, 1.61, 44.47], [4.4, 1.57, 44.48], [0.03, 5.73, 43.14], [3.94, 5.84, 43.02], [7.88, 0.44, 42.91], [4.1, 0.38, 42.87], [2.05, 4.21, 43.06], [5.97, 6.97, 42.91], [5.99, 10.76, 42.83], [2.04, 1.02, 43.11], [5.97, 3.85, 42.93], [2.02, 7.33, 43.04], [7.64, 1.68, 41.41], [0.46, 9.94, 41.73], [3.57, 9.93, 41.72], [4.33, 1.66, 41.41], [6.05, 8.62, 41.39], [1.97, 3.12, 41.08], [5.96, 3.11, 41.06], [2.0, 8.48, 41.33], [4.36, 4.37, 40.81], [3.59, 7.16, 40.82], [0.43, 7.2, 40.8], [7.59, 4.37, 40.81], [4.0, 0.2, 39.32], [0.04, 0.2, 39.32], [4.0, 5.79, 39.32], [0.04, 5.79, 39.32], [5.97, 10.02, 39.32], [2.02, 1.56, 39.32], [2.02, 4.91, 39.31], [5.97, 6.66, 39.32], [2.02, 9.48, 39.32], [5.97, 2.09, 39.32], [3.62, 7.19, 37.8], [4.38, 4.38, 37.81], [7.57, 4.38, 37.81], [0.42, 7.19, 37.8], [2.02, 2.99, 37.47], [5.97, 8.58, 37.47], [2.02, 8.58, 37.47], [5.97, 2.99, 37.47], [0.42, 9.97, 37.14], [7.57, 1.6, 37.13], [4.38, 1.6, 37.13], [3.62, 9.97, 37.13], [0.04, 5.78, 35.62], [4.0, 5.79, 35.62], [0.04, 0.2, 35.62], [4.0, 0.2, 35.62], [2.02, 4.43, 35.62], [5.97, 7.15, 35.62], [5.97, 10.5, 35.62], [2.02, 1.07, 35.63], [5.97, 3.89, 35.62], [2.02, 7.68, 35.62], [7.57, 1.6, 34.11], [0.42, 9.97, 34.11], [3.62, 9.97, 34.11], [4.37, 1.6, 34.1], [5.97, 8.58, 33.77], [2.02, 2.99, 33.77], [5.97, 2.99, 33.77], [2.02, 8.58, 33.77], [4.37, 4.38, 33.44], [3.62, 7.19, 33.44], [0.42, 7.19, 33.44], [7.57, 4.38, 33.43], [3.88, 0.07, 31.98], [7.88, 0.23, 32.04], [4.03, 5.84, 31.94], [0.02, 5.83, 31.93], [5.95, 9.97, 31.88], [1.97, 1.48, 32.06], [2.02, 4.93, 31.9], [5.98, 6.58, 32.04], [2.06, 9.45, 31.86], [6.04, 2.11, 31.94], [3.65, 7.27, 30.45], [4.48, 4.47, 30.32], [7.45, 4.48, 30.31], [0.46, 7.25, 30.46], [2.03, 3.03, 30.17], [5.97, 8.75, 29.76], [2.06, 8.57, 29.92], [5.96, 3.0, 30.14], [0.5, 9.95, 29.44], [7.74, 1.7, 30.0], [4.18, 1.69, 30.13], [3.61, 10.03, 29.49], [0.17, 5.89, 28.38], [3.9, 5.87, 28.37], [0.02, 0.47, 28.46], [4.16, 0.59, 28.47], [2.01, 4.36, 28.33], [5.98, 6.97, 28.35], [6.01, 10.83, 28.49], [2.06, 1.21, 28.47], [5.79, 2.45, 28.19], [2.06, 7.37, 28.24], [0.02, 1.13, 26.56], [4.0, 1.16, 26.52], [1.99, 2.75, 26.44], [5.91, 2.99, 26.18], [4.28, 4.22, 26.42], [7.55, 4.19, 26.47]], "largest_force_eV_per_A": 0.053}, "notes_on_the_results": {"warnings": ["In the slab of La₂Hf₂O₇, the elements' potentials have shifted from the bulk's by amounts that differ by 0.46 eV, and their mean places its edges.", "La₂Hf₂O₇'s bare levels, and so the dipole, are those of its partly filled plane, and may be far from a real surface's. So may the line-up, where the crystals hardly bond.", "The joined cell has rearranged, moving an atom of O in La₂Hf₂O₇ by 1.5 Å, and another search could end elsewhere.", "The crystals have begun to react or mix, and the values include that. These atoms have lost at least half of their shortest bonds to their own crystal, and are bonded to the other: 1 O of La₂Hf₂O₇ (from Hf to Th)."]}, "run_times": ["structure search with the learned potential PET-MAD and D3 (230 atoms): 569 s on 16 vCPUs (AMD EPYC).", "r²SCAN+rVV10 potentials and edges of a bulk crystal in our DFT code, 2 runs (3 to 22 atoms): 4 to 9 s each on 16 vCPUs (AMD EPYC).", "HSE06 band edges of a bulk crystal in our DFT code (3 atoms): 6 s on 16 vCPUs (AMD EPYC).", "HSE06 band edges of a bulk crystal in our DFT code (22 atoms): 20 s on 60 vCPUs (AMD EPYC).", "r²SCAN+rVV10 relaxation of a slab in our DFT code, 3 runs (110 to 230 atoms): 72 to 964 s each on 16 vCPUs (AMD EPYC, Intel Xeon).", "r²SCAN+rVV10 single point of a slab in our DFT code, 3 runs (110 to 230 atoms): 71 to 523 s each on 16 vCPUs (Intel Xeon)."]}